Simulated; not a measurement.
{"title": "C dissolved in Nb₄N₃, between its sites and at its vacancies", "series": ["C in conducting nitrides, at vacancies", "C in conducting nitrides, between the sites", "Light impurities in Nb₄N₃, at N vacancies", "Light impurities in Nb₄N₃, at Nb vacancies", "Light impurities in Nb₄N₃, between the sites"], "method": "Plane-wave PAW DFT in VASP 6.6.1, in a neutral periodic cell of the ideal crystal, of fixed size, with no spin–orbit coupling. The supercells have no spin, though PBEsol tested the guest's main structures for a moment. The learned potentials PET-OMat-S 1.0 and PET-MAD-S 1.6 proposed structures and shaped the optimiser's steps, and give none of the values. r²SCAN relaxed them with quicker settings: a coarse 2×2×2 k-mesh, a smearing of 0.2 eV, a cutoff of 400 eV, and softer PAW datasets, some with fewer semicore shells. Those also gave the guest's force constants, by central differences with the host held still. Its final energies are single points at 500 eV, with the recommended or harder datasets, on a 5×5×5 mesh in the coarse mesh's density (Harris's energy), extrapolated from a smearing of 0.1 eV to none. For those each structure was given any symmetry that it had within 0.1 Å, and stretched to those datasets' lattice, which was relaxed at 800 eV. r²SCAN+rVV10, PBEsol and RPBE gave single points at those structures on the coarse mesh, stretched to each one's own lattice (for r²SCAN+rVV10 only to first order, by the pressure), and take r²SCAN's correction for the mesh and its force constants. Each relaxed its own gases and elements.", "search": "Each potential relaxed the guest from starts all over the crystal and within 2.8 Å of each vacancy, and shook the lowest forms. Forms with a neighbour of another element in the vacancy, and the guest at that neighbour's site, were also sought. r²SCAN screened the unlike low ones by single points, and relaxed the likeliest. A lower form can be missed, and the guest meets no other defect or guest. Twenty random cases were searched again, harder and from another seed but with the same potentials. They gave no lower interstitial, and one trap that was 0.04 eV lower. ", "definitions": "A solution energy is that of putting one guest atom in the crystal, in the lowest form found, and is positive where that costs energy. It's static unless it has the zero-point energies, of the guest and the gas alone. At a vacancy the guest may take the empty site or lie beside it, and the removed atom joins its own pure element (N₂ gas; body-centred cubic Nb), so those energies are lower in a crystal that is poor in that element, and the sites are not for one equilibrium. A binding energy is that gained when an interstitial guest meets a vacancy that is already there. A solubility is the guests per host atom in equilibrium with 1 bar of each named gas, for an ideal gas and guests that don't meet. Above about −2 it only says how far the guest's activity must fall for the solution to be dilute, and any compound that the guest forms with the host would cap it. Values at a temperature count the guest's own harmonic vibrations and its equivalent places, but not the host's vibrations, expansion, melting or changes of phase, which can be worth a decade or two. A relaxation volume is the defect's swelling of the crystal at a fixed shape: the rise in the cell's pressure times its volume, over the bulk modulus for an even scaling of the perfect crystal. A free crystal's can differ much where the crystal is anisotropic or its atoms shift under pressure, and a small one even in sign. The strain energy is roughly what the even swelling would release, and hasn't been taken off.", "known_errors": "We found no sound measurement for this sort of guest and host, so these values are unchecked. In tests, a still finer mesh moved solution and binding energies by up to 0.07 eV (6%) in eight cases, harder datasets at 600 eV by up to 0.04 eV (1%) in six, and a self-consistent density moved five solution energies by up to 0.03 eV (1%). Seventeen metals' vacancies were within 3% of a second program's. The fine mesh's own correction can be 0.6 eV (20 to 60%), so the other methods, which borrow it, aren't wholly independent. The cell's size wasn't tested. Relaxation volumes come from the coarse mesh, and were up to 12% off for five interstitials, and probably about 20% for copper's vacancy, though one doubtful test gave 50%.", "host": {"name": "Nb₄N₃", "structure": "Nb₄N₃ type, which is rock salt with ordered vacancies on a quarter of the nitrogen sites", "space_group": "I4/mmm (139)", "r²SCAN lattice constants, Å": [4.394, 4.394, 8.611], "r²SCAN bulk modulus, under a uniform stretch with no relaxation, GPa": 301, "supercell": "112 sites, about 12 Å or more from their images", "formation energy, eV per atom": {"r²SCAN": -1.14, "r²SCAN+rVV10": -1.21, "PBEsol": -1.19, "RPBE": -0.85}, "r²SCAN mean Bader charges, e": {"Nb": 1.34, "N": -1.79}}, "forms": {"as an interstitial": {"solution energy, eV": {"from diamond": {"static": {"r²SCAN": -0.68, "r²SCAN+rVV10": -0.7, "PBEsol": -0.87, "RPBE": -0.7}}, "from CH₄, leaving H₂": {"static": {"r²SCAN": 0.67, "r²SCAN+rVV10": 0.52, "PBEsol": 0.43, "RPBE": 0.74}, "with zero-point energies": {"r²SCAN": 0.11, "r²SCAN+rVV10": -0.04, "PBEsol": -0.12, "RPBE": 0.21}}}, "agreement": "r²SCAN, r²SCAN+rVV10, PBEsol and RPBE put the static solution energy from diamond from -0.87 to -0.68 eV, a spread of 28% of r²SCAN's value.", "log₁₀ of the solubility in this form": {"under CH₄ and H₂": {"100 °C": {"r²SCAN": 0.7, "r²SCAN+rVV10": 2.7, "PBEsol": 3.8, "RPBE": -0.6}, "400 °C": {"r²SCAN": 2.3, "r²SCAN+rVV10": 3.5, "PBEsol": 4.0, "RPBE": 1.6}, "800 °C": {"r²SCAN": 3.3, "r²SCAN+rVV10": 4.0, "PBEsol": 4.4, "RPBE": 2.9}}}, "r²SCAN's lowest form": {"form": "The guest lies 2.07 Å from the nearest site, which is one of Nb.", "guest's nearest atoms' distances, Å": {"Nb": [2.14, 2.14, 2.26, 2.26, 2.26, 2.26]}, "guest's Bader charge, e": -1.76, "guest's Bader volume, Å³": 10.8, "quanta of the guest's vibrations, meV": [69, 69, 83], "relaxation volume, Å³": 3.8, "strain energy of the fixed cell, eV": 0.01, "atoms around the guest (x y z from it, Å)": "Nb 0.00 0.00 2.14; Nb 0.00 0.00 -2.14; Nb 2.26 0.00 0.00; Nb 0.00 -2.26 0.00; Nb 0.00 2.26 0.00; Nb -2.26 0.00 0.00; N 2.22 0.00 -2.18; N 0.00 2.22 2.18; N 0.00 -2.22 -2.18; N -2.22 0.00 2.18; N 2.22 0.00 2.18; N 0.00 -2.22 2.18; N 0.00 2.22 -2.18; N -2.22 0.00 -2.18; N 2.21 2.21 0.00; N -2.21 -2.21 0.00; N 2.21 -2.21 0.00; N -2.21 2.21 0.00"}}, "at the N vacancy": {"site": "N has 2 kinds of site, and its lowest vacancy found is on the Wyckoff site 4d alone, and on the site 2a with the guest, so the binding energy includes that move.", "lone vacancy's formation energy, eV": {"r²SCAN": 2.46, "r²SCAN+rVV10": 2.64, "PBEsol": 2.58, "RPBE": 1.76}, "solution energy, with the making of the vacancy, eV": {"from diamond": {"static": {"r²SCAN": 1.16, "r²SCAN+rVV10": 1.31, "PBEsol": 1.2, "RPBE": 0.5}}, "from CH₄, leaving H₂": {"static": {"r²SCAN": 2.51, "r²SCAN+rVV10": 2.53, "PBEsol": 2.49, "RPBE": 1.95}, "with zero-point energies": {"r²SCAN": 1.95, "r²SCAN+rVV10": 1.98, "PBEsol": 1.95, "RPBE": 1.42}}}, "binding energy, eV": {"static": {"r²SCAN": 0.63, "r²SCAN+rVV10": 0.62, "PBEsol": 0.52, "RPBE": 0.56}, "with zero-point energies": {"r²SCAN": 0.62, "r²SCAN+rVV10": 0.62, "PBEsol": 0.52, "RPBE": 0.55}}, "agreement": "r²SCAN, r²SCAN+rVV10, PBEsol and RPBE put the static binding energy from 0.52 to 0.63 eV, a spread of 17% of r²SCAN's value.", "log₁₀ of the vacancies per host atom that would trap half of the guests": {"100 °C": {"r²SCAN": -8.9, "r²SCAN+rVV10": -8.9, "PBEsol": -7.5, "RPBE": -8.0}, "400 °C": {"r²SCAN": -5.2, "r²SCAN+rVV10": -5.1, "PBEsol": -4.4, "RPBE": -4.7}, "800 °C": {"r²SCAN": -3.4, "r²SCAN+rVV10": -3.4, "PBEsol": -2.9, "RPBE": -3.1}}, "in r²SCAN": {"form": "The guest is on a site of N, 0.0 Å from its centre.", "guest's nearest atoms' distances, Å": {"Nb": [2.17, 2.17, 2.21, 2.21, 2.21, 2.21]}, "guest's Bader charge, e": -1.86, "guest's Bader volume, Å³": 10.8, "quanta of the guest's vibrations, meV": [74, 74, 82], "relaxation volume, Å³": 1.9, "strain energy of the fixed cell, eV": 0.0, "atoms around the guest (x y z from it, Å)": "Nb 0.00 0.00 2.17; Nb 0.00 0.00 -2.17; Nb 0.00 -2.21 0.00; Nb 2.21 0.00 0.00; Nb -2.21 0.00 0.00; Nb 0.00 2.21 0.00; N 0.00 2.22 2.18; N 0.00 -2.22 -2.18; N -2.22 0.00 2.18; N 2.22 0.00 -2.18; N 2.22 0.00 2.18; N 0.00 -2.22 2.18; N -2.22 0.00 -2.18; N 0.00 2.22 -2.18"}}, "at the Nb vacancy": {"site": "Nb has 2 kinds of site, and its lowest vacancy found is on the Wyckoff site 4e with or without the guest.", "lone vacancy's formation energy, eV": {"r²SCAN": 1.65, "r²SCAN+rVV10": 1.87, "PBEsol": 2.04, "RPBE": 1.31}, "solution energy, with the making of the vacancy, eV": {"from diamond": {"static": {"r²SCAN": 0.6, "r²SCAN+rVV10": 0.78, "PBEsol": 0.96, "RPBE": 0.35}}, "from CH₄, leaving H₂": {"static": {"r²SCAN": 1.95, "r²SCAN+rVV10": 2.0, "PBEsol": 2.25, "RPBE": 1.79}, "with zero-point energies": {"r²SCAN": 1.39, "r²SCAN+rVV10": 1.43, "PBEsol": 1.71, "RPBE": 1.25}}}, "binding energy, eV": {"static": {"r²SCAN": 0.36, "r²SCAN+rVV10": 0.39, "PBEsol": 0.21, "RPBE": 0.26}, "with zero-point energies": {"r²SCAN": 0.37, "r²SCAN+rVV10": 0.4, "PBEsol": 0.21, "RPBE": 0.26}}, "agreement": "r²SCAN, r²SCAN+rVV10, PBEsol and RPBE put the static binding energy from 0.21 to 0.39 eV, a spread of 50% of r²SCAN's value.", "log₁₀ of the vacancies per host atom that would trap half of the guests": {"100 °C": {"r²SCAN": -5.9, "r²SCAN+rVV10": -6.2, "PBEsol": -3.8, "RPBE": -4.4}, "400 °C": {"r²SCAN": -3.7, "r²SCAN+rVV10": -3.8, "PBEsol": -2.5, "RPBE": -2.9}, "800 °C": {"r²SCAN": -2.6, "r²SCAN+rVV10": -2.8, "PBEsol": -1.9, "RPBE": -2.1}}, "in r²SCAN": {"form": "The guest lies 2.01 Å from the nearest site, which is one of Nb. Site with no atom of its own within 0.7 Å: Nb (2.0 Å from the guest).", "guest's nearest atoms' distances, Å": {"Nb": [2.18, 2.18, 2.18, 2.18, 2.22]}, "guest's Bader charge, e": -1.55, "guest's Bader volume, Å³": 12.1, "quanta of the guest's vibrations, meV": [61, 74, 74], "relaxation volume, Å³": -1.1, "strain energy of the fixed cell, eV": 0.0, "atoms around the guest (x y z from it, Å)": "Nb 0.00 -2.18 0.00; Nb 2.18 0.00 0.00; Nb -2.18 0.00 0.00; Nb 0.00 2.18 0.00; Nb 0.00 0.00 -2.22; N 0.00 2.25 2.14; N -2.25 0.00 2.14; N 2.25 0.00 2.14; N 0.00 -2.25 2.14; N 0.00 -2.21 -2.21; N 2.21 0.00 -2.21; N -2.21 0.00 -2.21; N 0.00 2.21 -2.21; N -2.21 -2.21 -0.09; N 2.21 2.21 -0.09; N 2.21 -2.21 -0.09; N -2.21 2.21 -0.09"}}}, "run_times": ["a perfect crystal, relaxed in r²SCAN in VASP, 4 runs (1 to 7 atoms): 56 to 2,608 s each on 32 vCPUs (AMD EPYC, Intel Xeon).", "a perfect crystal, relaxed in PBEsol in VASP, 3 runs (1 to 7 atoms): 43 to 1,751 s each on 32 vCPUs (AMD EPYC).", "a perfect crystal, relaxed in RPBE in VASP, 3 runs (1 to 7 atoms): 35 to 1,654 s each on 32 vCPUs (AMD EPYC, Intel Xeon).", "a perfect crystal, relaxed in r²SCAN+rVV10 in VASP, 3 runs (1 to 7 atoms): 68 to 1,977 s each on 32 vCPUs (AMD EPYC).", "a reference gas, relaxed in r²SCAN in VASP, with its vibrations, 3 runs (2 to 5 atoms): 197 to 443 s each on 16 vCPUs (AMD EPYC).", "a reference gas, relaxed in PBEsol in VASP, with its vibrations, 3 runs (2 to 5 atoms): 131 to 223 s each on 16 vCPUs (AMD EPYC).", "a reference gas, relaxed in RPBE in VASP, with its vibrations, 3 runs (2 to 5 atoms): 90 to 269 s each on 16 vCPUs (AMD EPYC, Intel Xeon).", "a reference gas, relaxed in r²SCAN+rVV10 in VASP, with its vibrations, 3 runs (2 to 5 atoms): 550 to 2,214 s each on 16 vCPUs (AMD EPYC).", "single points in r²SCAN and r²SCAN+rVV10 in VASP, with Bader charges by critic2, and r²SCAN's levels on the fine mesh, 8 runs (111 to 113 atoms): 3,075 to 11,803 s each on 32 vCPUs (AMD EPYC, Intel Xeon).", "a PBEsol single point in VASP, on the coarse mesh, 8 runs (111 to 113 atoms): 792 to 1,161 s each on 16 vCPUs (AMD EPYC, Intel Xeon).", "a RPBE single point in VASP, on the coarse mesh, 8 runs (111 to 113 atoms): 964 to 1,580 s each on 16 vCPUs (AMD EPYC, Intel Xeon).", "a search for forms and paths with the learned potential PET-OMat-S 1.0, which only proposes structures (113 atoms): 1,740 s on 8 vCPUs (AMD EPYC).", "a search for forms and paths with the learned potential PET-MAD-S 1.6, which only proposes structures (113 atoms): 2,233 s on 8 vCPUs (AMD EPYC).", "the choice of the next runs, with any further paths from the learned potential PET-OMat-S 1.0, 13 runs: 2 to 344 s each on 4 vCPUs (AMD EPYC, Intel Xeon).", "a r²SCAN single point in VASP, to screen a proposed structure, 66 runs (111 to 113 atoms): 628 to 1,445 s each on 16 vCPUs (AMD EPYC, Intel Xeon).", "a r²SCAN relaxation in VASP, with the guest's force constants, 5 runs (112 to 113 atoms): 3,736 to 4,962 s each on 32 vCPUs (AMD EPYC, Intel Xeon).", "a r²SCAN search for a saddle in VASP, with the guest's force constants and a descent to its ends, 6 runs (113 atoms): 5,472 to 14,972 s each on 32 vCPUs (AMD EPYC, Intel Xeon).", "a r²SCAN search for a saddle in VASP, from an elastic band, with the guest's force constants and a descent to its ends (113 atoms): 19,611 s on 32 vCPUs (AMD EPYC).", "PBEsol single points in VASP, with and without spin, 4 runs (112 to 113 atoms): 1,667 to 3,987 s each on 16 vCPUs (AMD EPYC, Intel Xeon).", "a search for single sites' forms with the learned potential PET-MAD-S 1.6, which only proposes structures, 2 runs (111 atoms): 788 to 935 s each on 4 vCPUs (AMD EPYC).", "a search for single sites' forms with the learned potential PET-OMat-S 1.0, which only proposes structures, 2 runs (111 atoms): 442 to 604 s each on 4 vCPUs (AMD EPYC).", "a r²SCAN relaxation in VASP, 4 runs (111 atoms): 1,963 to 5,336 s each on 32 vCPUs (AMD EPYC, Intel Xeon).", "a search for the guest's forms at a vacancy with the learned potential PET-OMat-S 1.0, which only proposes structures, 4 runs (112 atoms): 157 to 493 s each on 8 vCPUs (AMD EPYC, Intel Xeon).", "a search for the guest's forms at a vacancy with the learned potential PET-MAD-S 1.6, which only proposes structures, 2 runs (112 atoms): 249 to 362 s each on 8 vCPUs (Intel Xeon)."]}